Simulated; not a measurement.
{"material": "I4₁/amd Mo₂N(101) on Pmc2₁ ScAlN₂(100) [wurtzite (11-20)]", "family": "metals on semiconductors and insulators", "design": {"substrate": "ScAlN2", "film": "Mo2N", "fit": 1}, "method": "One abrupt interface between two stoichiometric slabs in vacuum, at 0 K, with the film strained to the substrate. Indices are on the axes of each space group's standard setting. Each crystal was relaxed beforehand in r²SCAN+rVV10 in VASP. The learned potential PET-MAD ranked its faces and endings, and with D3 chose the arrangement, and but for magnetic metals and some other magnets set the film's thinning and inner displacements and each slab's far face, which DFT holds as they are. r²SCAN+rVV10 in our DFT code (PAW, 480 eV, dipole correction) relaxed up to 6 Å on each side of the interface, and the same atoms of each slab alone, for up to three pairs of endings. The values are those of the pair with the highest work of separation less the cost of its two cuts, which is the potential's less what the bare slabs gain in DFT. Band edges are those of the unstrained bulk crystals in HSE06, plus any spin–orbit shift from r²SCAN in VASP, lined up by the atoms' potentials in each slab's middle, and followed to the interface along any field there.", "check_against_measurements": {"summary": "The barriers were compared with published measurements on 249 pairs, whatever face was measured and with a pair's two barriers related by its measured gap, and were 0.45 eV off for electrons and 0.53 for holes (root mean square), with the largest misses on wide gaps. Their differences between two substrates under one metal beat predicting none, though for electrons only narrowly without the gaps of over 5 eV, but those between two metals on one substrate didn't: they were 0.44 eV off against 0.38, though 70% of those measured at 0.2 eV or more had the right sign. The works were compared with those of 62 pairs, mostly from liquid drops on ceramics or glass and then raised by 28% (the median by which the solid metals' calculated surface energies exceed their liquids' measured surface tensions), and were 0.76 J/m² too high on average, most of all on nitrides, SiC and diamond, and their differences were worse than predicting none (1.04 against 0.54 J/m²). The dipole is unchecked. Where two metals' barriers were calculated to differ by 0.65 eV or more, the measured difference was typically a third of that, so a ranking of metals is the calculation's, and may not hold in real contacts. The 25 electron barriers that were calculated at 0.6 eV or less, with 1.5 eV or more for holes, were 0.5 eV too low on average. About a fifth of the library was added after this comparison: most of its magnets, ordered alloys and semimetals, every crystal of over 24 atoms, and those with Pr, Nd or a noble gas. Eleven electron barriers with those metals, seven of them Cr's, were then 0.77 eV off, or 0.43 without Cr on BN, which was 2.2 eV too low. Three more were stopped unfinished.", "properties": {"electron barrier": {"bar": "missed, with an error in a change of substrate of 0.63 eV, against a bar of 0.40 and 1.31 for predicting no change", "least_change_taken_as_resolved": "0.65 eV"}, "hole barrier": {"bar": "missed, with an error in a change of substrate of 0.80 eV, against a bar of 0.40 and 1.71 for predicting no change", "least_change_taken_as_resolved": "0.8 eV"}}, "failed": {"a barrier's change between two metals on one substrate": "an error of 0.44 eV, against a bar of 0.40 and 0.38 for predicting no change", "work of separation": "an error in a change of 1.04 J/m², against a bar of 0.45 and 0.54 for predicting no change"}}, "known_limit": "Against measurements of liquid metals on crystals with a gap, this method's works of separation did worse than predicting no change. They are those of ideal, clean faces, and can be many times the measured ones, above all on diamond, SiC and nitrides.", "warnings": ["Under this face, ScAlN₂'s ordered cell has planes with unlike shares of Sc and Al, where a random alloy's are alike. So its bare levels and the values belong to this ordering and ending, and needn't be the alloy's.", "ScAlN₂ is a small ordered cell, which stands for a crystal whose mixed atoms are usually disordered. Its gap and band edges may differ from a random one's by a few tenths of an eV.", "Nothing tests how far the two crystals would react in time, or whether this interface could be grown. Other faces, endings or oxygen contents can give very different values."], "caution": "Some of these results are doubtful; see the notes after them.", "substrate": {"formula": "ScAlN2", "space_group": "Pmc2_1", "lattice_lengths_A": [3.322, 5.916, 4.934], "face": "(100)", "cells_in_the_ending": 1, "outer_planes_before_relaxing": "Al₂N₂, Sc₂N₂ at 1.7 Å", "on_the_relaxed_bare_face": "each element's outermost atom lies at a depth of 0.0 Å for N, 0.3 Å for Al and 1.6 Å for Sc", "hse06_gap_eV": 4.21, "r2scan_rvv10_gap_without_spin_orbit_coupling_eV": 3.37, "spin_orbit_coupling_included": false, "bare_ionisation_energy_eV": 6.84, "bare_electron_affinity_eV": 2.63}, "film": {"formula": "Mo2N", "space_group": "I4_1/amd", "lattice_lengths_A": [4.255, 4.255, 7.913], "face": "(101)", "cells_in_the_ending": 1, "outer_planes_before_relaxing": "Mo, Mo at 0.8 Å, MoN at 1.8 Å, MoN at 2.8 Å", "on_the_relaxed_bare_face": "each element's outermost atom lies at a depth of 0.0 Å for Mo and 1.2 Å for N", "note": "The lattice lengths are the unstrained crystal's, and the bare levels the strained film's.", "bare_work_function_eV": 3.74}, "fit": "3 cells of Mo₂N(101) on 2 of ScAlN₂(100), with [11-1] along [001], in 58.4 Å² and 168 atoms; the film is strained by +3.6% and −1.8% in the plane and −0.4% along its normal", "values": {"electron_barrier_eV": 1.73, "hole_barrier_eV": 2.48, "work_of_separation_J_per_m2": 3.32, "shortest_distance_across_A": 1.95, "interface_dipole_eV": -0.62}, "standard_errors": {}, "definitions": {"electron_barrier_eV": "The substrate's conduction edge less the Fermi level.", "hole_barrier_eV": "The Fermi level less the substrate's valence edge.", "work_of_separation_J_per_m2": "The energy to part the interface into two relaxed slabs, with the film still strained.", "shortest_distance_across_A": "The shortest distance between an atom of the substrate and one of the film.", "interface_dipole_eV": "How far joining raises the film's levels against the substrate's, from where a common vacuum level puts them."}, "search": ["the learned potential PET-MAD, with D3's dispersion, relaxed 96 placings of 6 pairs of endings, and has a work of separation of 3.33 J/m² for this one", "ScAlN₂ ends, before relaxing and in one cell of its face, in Al₂N₂, Sc₂N₂ at 1.7 Å", "Mo₂N ends, before relaxing and in one cell of its face, in Mo, Mo at 0.8 Å, MoN at 1.8 Å, MoN at 2.8 Å", "ScAlN₂'s indices are on its ordered cell's axes, and its (100) is the (11-20) face of its parent wurtzite"], "other_endings": ["in the same DFT with ScAlN₂ ending in Sc₂N₂, Al₂N₂ at 1.7 Å, which ranks 0.22 J/m² behind: electron barrier 1.78 eV, hole barrier 2.43 eV, dipole +2.24 eV and work of separation 3.10 J/m², with a bare ionisation energy of 3.92 eV for ScAlN₂ and Mo–N nearest across (its joined cell's furthest atom, of Mo, moved 1.25 Å; less sure, for states deep in a bare slab's gap, a rearranged joined cell and the start of a reaction or of mixing)", "in the same DFT with Mo₂N ending in MoN, Mo at 1.0 Å, Mo at 1.8 Å, MoN at 2.8 Å, which ranks 0.55 J/m² behind: electron barrier 1.62 eV, hole barrier 2.59 eV, dipole −0.30 eV and work of separation 2.66 J/m², with a bare work function of 3.95 eV for Mo₂N and N–Al nearest across (its joined cell's furthest atom, of Mo, moved 0.54 Å; less sure, for a field in a slab and states deep in a bare slab's gap)"], "bonding": "shortest distance across 1.95 Å (Mo–N, the film's atom first); contacts within 1.17 times their covalent radii and 0.7 Å of both atoms' shortest: Mo–N 10.3 per nm² at 1.95–2.25 Å, Mo–Al 12.0 per nm² at 2.54–3.18 Å", "structure": {"cell_A": [[4.934, 0.0, 0.0], [0.0, 11.831, 0.0], [0.0, 0.0, 48.0]], "symbols": "Sc Sc N N Al Al N N Sc Sc N N Al Al N N Sc Sc N N Al Al N N Sc Sc N N Al Al N N Sc Sc N N Al Al N N Sc Sc N N Al Al N N Sc Sc N N Al Al N N Sc Sc N N Al Al N N Sc Sc N N Al Al N N Sc Sc N N Al Al N N Sc Sc N N Al Al N N Sc Sc N N Al Al N N Mo N N Mo Mo Mo Mo N N Mo Mo Mo Mo N N Mo Mo Mo Mo N N Mo Mo Mo Mo N N Mo Mo Mo Mo N N Mo Mo Mo Mo N N Mo Mo Mo Mo N N Mo Mo Mo Mo N N Mo Mo Mo Mo N N Mo Mo Mo Mo N N Mo Mo Mo Mo N N Mo Mo Mo", "substrate_atoms": 96, "positions_from_the_learned_potential_A": [[4.9, 4.91, 7.2], [2.43, 1.01, 7.2], [2.08, 4.94, 7.33], [4.54, 0.98, 7.33], [2.52, 3.93, 8.88], [0.05, 1.99, 8.88], [4.42, 3.79, 8.84], [1.95, 2.12, 8.84], [4.92, 4.88, 10.54], [2.45, 1.04, 10.54], [2.15, 4.83, 10.56], [4.62, 1.09, 10.56], [2.56, 3.9, 12.2], [0.09, 2.01, 12.2], [4.44, 3.78, 12.2], [1.97, 2.13, 12.2], [4.93, 4.88, 13.86], [2.46, 1.04, 13.86], [2.16, 4.83, 13.86], [4.63, 1.09, 13.86], [2.56, 3.9, 15.52], [0.09, 2.01, 15.52], [4.44, 3.78, 15.52], [1.97, 2.13, 15.52], [4.93, 4.88, 17.18], [2.46, 1.04, 17.18], [2.16, 4.83, 17.18], [4.63, 1.09, 17.18], [2.56, 3.9, 18.85], [0.09, 2.01, 18.85], [4.44, 3.78, 18.85], [1.97, 2.13, 18.85], [4.93, 4.88, 20.51], [2.46, 1.04, 20.51], [2.16, 4.83, 20.51], [4.63, 1.09, 20.51], [2.56, 3.87, 22.12], [0.07, 1.99, 22.17], [4.43, 3.77, 22.16], [1.96, 2.1, 22.24], [0.03, 4.9, 23.75], [2.38, 1.0, 23.92], [2.17, 4.83, 23.78], [4.56, 1.05, 23.84], [2.54, 3.83, 25.3], [4.92, 1.83, 25.58], [4.43, 3.66, 25.29], [1.93, 2.07, 25.73], [4.9, 10.83, 7.2], [2.43, 6.93, 7.2], [2.08, 10.85, 7.33], [4.54, 6.9, 7.33], [2.52, 9.85, 8.88], [0.05, 7.9, 8.88], [4.42, 9.71, 8.84], [1.95, 8.04, 8.84], [4.92, 10.79, 10.54], [2.45, 6.95, 10.54], [2.15, 10.75, 10.56], [4.62, 7.0, 10.56], [2.56, 9.82, 12.2], [0.09, 7.93, 12.2], [4.44, 9.7, 12.2], [1.97, 8.05, 12.2], [4.93, 10.79, 13.86], [2.46, 6.95, 13.86], [2.16, 10.75, 13.86], [4.63, 7.0, 13.86], [2.56, 9.82, 15.52], [0.09, 7.93, 15.52], [4.44, 9.7, 15.52], [1.97, 8.05, 15.52], [4.93, 10.79, 17.18], [2.46, 6.95, 17.18], [2.16, 10.75, 17.18], [4.63, 7.0, 17.18], [2.56, 9.82, 18.85], [0.09, 7.93, 18.85], [4.44, 9.7, 18.85], [1.97, 8.05, 18.85], [4.93, 10.79, 20.51], [2.46, 6.95, 20.51], [2.16, 10.75, 20.51], [4.63, 7.0, 20.51], [2.54, 9.82, 22.12], [0.1, 7.96, 22.11], [4.43, 9.73, 22.22], [1.98, 8.03, 22.19], [4.82, 10.79, 23.95], [2.52, 6.97, 23.85], [2.06, 10.75, 23.72], [4.64, 7.0, 23.71], [2.32, 10.0, 25.4], [0.15, 7.86, 25.3], [4.21, 9.58, 25.63], [1.94, 8.1, 25.52], [1.5, 9.89, 40.58], [2.33, 7.9, 40.8], [4.76, 9.13, 39.91], [0.72, 7.17, 39.77], [3.17, 8.3, 38.94], [0.88, 9.64, 38.07], [3.33, 10.83, 37.11], [4.15, 8.89, 37.07], [1.71, 9.9, 36.12], [2.56, 7.92, 36.18], [0.03, 9.07, 35.15], [2.76, 10.51, 34.36], [1.86, 7.72, 33.33], [1.09, 9.71, 33.39], [3.54, 10.76, 32.38], [4.41, 8.81, 32.45], [1.88, 9.94, 31.42], [1.27, 7.39, 30.61], [3.73, 8.61, 29.66], [2.99, 10.56, 29.63], [2.12, 7.66, 28.65], [1.33, 9.61, 28.81], [3.99, 10.78, 27.39], [3.36, 8.21, 27.08], [4.79, 2.0, 40.58], [0.69, 0.01, 40.8], [3.12, 1.24, 39.91], [4.01, 11.11, 39.77], [1.52, 0.42, 38.94], [4.17, 1.76, 38.07], [1.69, 2.95, 37.11], [2.51, 1.0, 37.07], [0.06, 2.01, 36.12], [0.92, 0.04, 36.18], [3.32, 1.18, 35.15], [1.12, 2.62, 34.36], [0.22, 11.66, 33.33], [4.38, 1.83, 33.39], [1.89, 2.88, 32.38], [2.76, 0.92, 32.45], [0.23, 1.99, 31.41], [4.63, 11.34, 30.59], [2.13, 0.66, 29.73], [1.24, 2.62, 29.67], [0.56, 11.6, 28.56], [4.55, 1.71, 28.59], [2.08, 2.98, 27.76], [1.89, 0.39, 27.09], [3.15, 5.94, 40.58], [3.98, 3.96, 40.8], [1.47, 5.18, 39.91], [2.37, 3.22, 39.77], [4.81, 4.36, 38.94], [2.53, 5.7, 38.07], [0.04, 6.89, 37.11], [0.86, 4.95, 37.07], [3.35, 5.95, 36.12], [4.21, 3.98, 36.18], [1.67, 5.13, 35.15], [4.41, 6.57, 34.36], [3.51, 3.78, 33.33], [2.74, 5.77, 33.39], [0.25, 6.82, 32.38], [1.12, 4.87, 32.45], [3.49, 5.98, 31.44], [2.93, 3.45, 30.65], [0.52, 4.59, 29.82], [4.51, 6.55, 29.71], [3.77, 3.73, 28.76], [2.82, 5.66, 28.77], [0.39, 6.76, 27.89], [4.72, 4.32, 27.1]], "relaxed_positions_A": [[4.9, 4.91, 7.2], [2.43, 1.01, 7.2], [2.08, 4.94, 7.33], [4.54, 0.98, 7.33], [2.52, 3.93, 8.88], [0.05, 1.99, 8.88], [4.42, 3.79, 8.84], [1.95, 2.12, 8.84], [4.92, 4.88, 10.54], [2.45, 1.04, 10.54], [2.15, 4.83, 10.56], [4.62, 1.09, 10.56], [2.56, 3.9, 12.2], [0.09, 2.01, 12.2], [4.44, 3.78, 12.2], [1.97, 2.13, 12.2], [4.93, 4.88, 13.86], [2.46, 1.04, 13.86], [2.16, 4.83, 13.86], [4.63, 1.09, 13.86], [2.56, 3.9, 15.52], [0.09, 2.01, 15.52], [4.44, 3.78, 15.52], [1.97, 2.13, 15.52], [4.93, 4.88, 17.18], [2.46, 1.04, 17.18], [2.16, 4.83, 17.18], [4.63, 1.09, 17.18], [2.56, 3.9, 18.85], [0.09, 2.01, 18.85], [4.44, 3.78, 18.85], [1.97, 2.13, 18.85], [4.93, 4.88, 20.51], [2.46, 1.04, 20.51], [2.16, 4.83, 20.51], [4.63, 1.09, 20.51], [2.56, 3.88, 22.15], [0.08, 2.02, 22.16], [4.44, 3.8, 22.17], [1.97, 2.11, 22.22], [0.01, 4.89, 23.83], [2.39, 1.01, 23.92], [2.15, 4.82, 23.82], [4.56, 1.08, 23.77], [2.49, 3.81, 25.37], [4.88, 1.73, 25.55], [4.38, 3.59, 25.33], [1.88, 2.03, 25.77], [4.9, 10.83, 7.2], [2.43, 6.93, 7.2], [2.08, 10.85, 7.33], [4.54, 6.9, 7.33], [2.52, 9.85, 8.88], [0.05, 7.9, 8.88], [4.42, 9.71, 8.84], [1.95, 8.04, 8.84], [4.92, 10.79, 10.54], [2.45, 6.95, 10.54], [2.15, 10.75, 10.56], [4.62, 7.0, 10.56], [2.56, 9.82, 12.2], [0.09, 7.93, 12.2], [4.44, 9.7, 12.2], [1.97, 8.05, 12.2], [4.93, 10.79, 13.86], [2.46, 6.95, 13.86], [2.16, 10.75, 13.86], [4.63, 7.0, 13.86], [2.56, 9.82, 15.52], [0.09, 7.93, 15.52], [4.44, 9.7, 15.52], [1.97, 8.05, 15.52], [4.93, 10.79, 17.18], [2.46, 6.95, 17.18], [2.16, 10.75, 17.18], [4.63, 7.0, 17.18], [2.56, 9.82, 18.85], [0.09, 7.93, 18.85], [4.44, 9.7, 18.85], [1.97, 8.05, 18.85], [4.93, 10.79, 20.51], [2.46, 6.95, 20.51], [2.16, 10.75, 20.51], [4.63, 7.0, 20.51], [2.55, 9.79, 22.11], [0.11, 7.94, 22.14], [4.44, 9.71, 22.18], [2.0, 8.01, 22.2], [4.83, 10.83, 23.88], [2.5, 6.97, 23.91], [2.06, 10.78, 23.64], [4.65, 7.0, 23.76], [2.33, 10.02, 25.31], [0.16, 7.91, 25.34], [4.25, 9.62, 25.51], [1.97, 8.16, 25.53], [1.3, 9.8, 40.63], [2.13, 7.81, 40.85], [4.56, 9.04, 39.95], [0.52, 7.08, 39.81], [2.96, 8.22, 38.99], [0.68, 9.55, 38.12], [3.13, 10.74, 37.15], [3.95, 8.8, 37.12], [1.5, 9.81, 36.17], [2.36, 7.84, 36.23], [-0.17, 8.98, 35.2], [2.56, 10.42, 34.4], [1.66, 7.63, 33.38], [0.89, 9.62, 33.44], [3.33, 10.67, 32.43], [4.2, 8.72, 32.5], [1.63, 9.85, 31.46], [1.05, 7.26, 30.62], [3.62, 8.54, 29.78], [2.7, 10.38, 29.81], [2.02, 7.7, 28.56], [0.99, 9.56, 28.78], [4.19, 10.98, 27.08], [3.39, 8.42, 27.15], [4.59, 1.91, 40.63], [0.49, -0.08, 40.85], [2.91, 1.15, 39.95], [3.81, 11.02, 39.81], [1.32, 0.33, 38.99], [3.97, 1.67, 38.12], [1.48, 2.86, 37.15], [2.3, 0.92, 37.12], [-0.14, 1.92, 36.17], [0.71, -0.05, 36.23], [3.12, 1.09, 35.2], [0.91, 2.54, 34.4], [0.02, 11.58, 33.38], [4.18, 1.74, 33.44], [1.69, 2.79, 32.43], [2.56, 0.83, 32.5], [0.04, 1.91, 31.45], [4.4, 11.19, 30.64], [2.04, 0.56, 29.73], [1.07, 2.51, 29.71], [0.48, 11.6, 28.58], [4.35, 1.63, 28.69], [1.93, 2.96, 27.82], [1.93, 0.35, 27.04], [2.95, 5.85, 40.63], [3.78, 3.87, 40.85], [1.27, 5.09, 39.95], [2.17, 3.13, 39.81], [4.61, 4.27, 38.99], [2.33, 5.61, 38.12], [-0.16, 6.8, 37.15], [0.66, 4.86, 37.12], [3.15, 5.86, 36.17], [4.0, 3.89, 36.23], [1.47, 5.04, 35.2], [4.2, 6.48, 34.4], [3.3, 3.69, 33.38], [2.54, 5.68, 33.44], [0.04, 6.73, 32.43], [0.91, 4.78, 32.5], [3.28, 5.85, 31.46], [2.76, 3.3, 30.65], [0.41, 4.52, 29.86], [4.27, 6.41, 29.73], [3.67, 3.72, 28.81], [2.59, 5.61, 28.71], [0.23, 6.79, 28.0], [4.65, 4.24, 27.15]], "largest_force_eV_per_A": 0.049}, "notes_on_the_results": {"warnings": ["Alone, the slab of ScAlN₂ has states deep in its gap, as a face that isn't fully reconstructed does. Its bare levels, the dipole and the work may therefore be far from a real surface's, and so may the line-up where the crystals hardly bond.", "The crystals have begun to react or mix, and the values include that. These atoms have lost at least half of their shortest bonds to their own crystal, and are bonded to the other: 1 Mo of Mo₂N (from N to N)."]}, "run_times": ["structure search with the learned potential PET-MAD and D3 (168 atoms): 553 s on 16 vCPUs (AMD EPYC).", "r²SCAN+rVV10 potentials and edges of a bulk crystal in our DFT code (8 atoms): 4 s on 16 vCPUs (AMD EPYC).", "HSE06 band edges of a bulk crystal in our DFT code (8 atoms): 5 s on 16 vCPUs (AMD EPYC).", "r²SCAN+rVV10 relaxation of a slab in our DFT code, 7 runs (72 to 168 atoms): 58 to 2,675 s each on 16 vCPUs (AMD EPYC, Intel Xeon).", "r²SCAN+rVV10 single point of a slab in our DFT code, 3 runs (168 atoms): 266 to 380 s each on 60 vCPUs (AMD EPYC, Intel Xeon).", "r²SCAN+rVV10 single point of a slab in our DFT code, 4 runs (72 to 96 atoms): 96 to 207 s each on 16 vCPUs (AMD EPYC, Intel Xeon)."]}